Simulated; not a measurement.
{"material": "Fddd InOF(101) on F-43m AlSb(110)", "family": "junctions of semiconductors and insulators", "design": {"substrate": "AlSb", "film": "InOF", "fit": 1}, "method": "One abrupt interface between two stoichiometric slabs in vacuum, at 0 K, with the film strained to the substrate. Indices are on the axes of each space group's standard setting. Each crystal was relaxed beforehand in r²SCAN+rVV10 in VASP. The learned potential PET-MAD ranked its faces and endings, and with D3 chose the arrangement, and but for magnetic metals and some other magnets set the film's thinning and inner displacements and each slab's far face, which DFT holds as they are. r²SCAN+rVV10 in our DFT code (PAW, 480 eV, dipole correction) relaxed up to 6 Å on each side of the interface, and the same atoms of each slab alone, for up to three pairs of endings. The values are those of the pair with the highest work of separation less the cost of its two cuts, which is the potential's less what the bare slabs gain in DFT. Band edges are those of the unstrained bulk crystals in HSE06, plus any spin–orbit shift from r²SCAN in VASP, lined up by the atoms' potentials in each slab's middle, and followed to the interface along any field there.", "check_against_measurements": {"summary": "The valence offsets were compared with published measurements on 103 pairs, whatever face was measured, and the conduction offsets on 40, many of them derived from measured gaps. They were 0.91 and 0.93 eV off (root mean square). Half of the valence offsets were within 0.38 eV, but 19 missed by over 1 eV, and the worst by 3.9 eV. Sorted afterwards, those with a face that is said to be made neutral by a partly filled plane, or with a warning of a field, did no better than predicting no change, and those with a gap of over 6 eV were about 1.2 eV off. The work and the dipole are unchecked. About a fifth of the library was added after this comparison: most of its magnets, ordered alloys and semimetals, every crystal of over 24 atoms, and those with Pr, Nd or a noble gas.", "properties": {"valence offset": {"bar": "missed, with a mean error in a change of 0.92 eV, against a bar of 0.35 and 1.76 for predicting no change", "least_change_taken_as_resolved": "0.95 eV"}, "conduction offset": {"bar": "missed, with a mean error in a change of 0.70 eV, against a bar of 0.35 and 1.42 for predicting no change", "least_change_taken_as_resolved": "0.95 eV"}}}, "known_limit": "Our DFT code often warns that a k-mesh, which is shifted off Γ, lacks the crystal's symmetry. For 107 bulk crystals with that warning, the HSE06 gaps were within 0.1 eV of VASP's. Its effect on the slabs is untested.", "warnings": ["Nothing tests how far the two crystals would react in time, or whether this interface could be grown. Other faces, endings or oxygen contents can give very different values."], "caution": "Some of these results are doubtful; see the notes after them.", "substrate": {"formula": "AlSb", "space_group": "F-43m", "lattice_lengths_A": [6.165, 6.165, 6.165], "face": "(110)", "cells_in_the_ending": 1, "outer_planes_before_relaxing": "AlSb, AlSb at 2.2 Å", "on_the_relaxed_bare_face": "each element's outermost atom lies at a depth of 0.0 Å for Sb and 0.8 Å for Al", "hse06_gap_eV": 1.55, "r2scan_rvv10_gap_without_spin_orbit_coupling_eV": 1.45, "spin_orbit_coupling_included": true, "bare_ionisation_energy_eV": 5.07, "bare_electron_affinity_eV": 3.51}, "film": {"formula": "InOF", "space_group": "Fddd", "lattice_lengths_A": [7.045, 8.39, 10.218], "face": "(101)", "cells_in_the_ending": 1, "outer_planes_before_relaxing": "F, O₂ at 0.7 Å, In₄F₂ at 1.5 Å, O₂ at 2.2 Å (the cut goes through a plane of F₂, and leaves it partly filled, with F)", "on_the_relaxed_bare_face": "each element's outermost atom lies at a depth of 0.0 Å for F, 0.6 Å for O and 1.2 Å for In", "note": "The lattice lengths are the unstrained crystal's, and the bare levels the strained film's.", "hse06_gap_eV": 3.14, "r2scan_rvv10_gap_without_spin_orbit_coupling_eV": 2.12, "spin_orbit_coupling_included": true, "bare_ionisation_energy_eV": 8.47, "bare_electron_affinity_eV": 5.33}, "fit": "1 cell of InOF(101) on 2 of AlSb(110), with [10-1] along [001], in 53.8 Å² and 128 atoms; the film is strained by +3.9% and −0.7% in the plane and −1.8% along its normal", "values": {"valence_offset_eV": -3.29, "conduction_offset_eV": -1.7, "work_of_separation_J_per_m2": 1.52, "shortest_distance_across_A": 1.75, "interface_dipole_eV": 0.11, "alignment": "a broken gap (type III), with the lower conduction edge in InOF and the higher valence edge in AlSb"}, "standard_errors": {"valence_offset_eV": 0.2, "conduction_offset_eV": 0.2, "interface_dipole_eV": 0.2}, "definitions": {"valence_offset_eV": "The film's valence edge less the substrate's.", "conduction_offset_eV": "The film's conduction edge less the substrate's.", "work_of_separation_J_per_m2": "The energy to part the interface into two relaxed slabs, with the film still strained.", "shortest_distance_across_A": "The shortest distance between an atom of the substrate and one of the film.", "interface_dipole_eV": "How far joining raises the film's levels against the substrate's, from where a common vacuum level puts them.", "standard_errors": "Rough allowances for tied endings, a field in a slab, charge in r²SCAN's bands or a semimetal's gap on the k-mesh. They aren't statistical, and leave out the method's own error."}, "search": ["the learned potential PET-MAD, with D3's dispersion, relaxed 32 placings, and has a work of separation of 1.59 J/m² for this one", "AlSb ends, before relaxing and in one cell of its face, in AlSb, AlSb at 2.2 Å", "InOF ends, before relaxing and in one cell of its face, in F, O₂ at 0.7 Å, In₄F₂ at 1.5 Å, O₂ at 2.2 Å (the cut goes through a plane of F₂, and leaves it partly filled, with F)"], "other_endings": [], "bonding": "shortest distance across 1.75 Å (F–Al, the film's atom first); contacts within 1.17 times their covalent radii and 0.7 Å of both atoms' shortest: F–Al 3.7 per nm² at 1.75–1.76 Å, O–Al 1.9 per nm² at 1.87 Å, In–Sb 3.7 per nm² at 2.83 Å", "structure": {"cell_A": [[0.0, 6.165, 0.0], [-8.719, 0.0, 0.0], [0.0, 0.0, 57.6]], "symbols": "Al Sb Al Sb Al Sb Al Sb Al Sb Al Sb Al Sb Al Sb Al Sb Al Sb Al Sb Al Sb Al Sb Al Sb Al Sb Al Sb Al Sb Al Sb Al Sb Al Sb Al Sb Al Sb F O O In In In In F F O O F F O O In In In In F F O O F F O O In In In In F F O O F F O O In In In In F F O O F F O O In In In In F F O O F F O O In In In In F F O O F F O O In In In In F F O O F", "substrate_atoms": 44, "positions_from_the_learned_potential_A": [[-4.37, 0.49, 8.0], [-2.18, 1.73, 7.19], [-2.18, 3.06, 9.52], [-4.36, 4.61, 9.66], [-4.36, 0.02, 11.82], [-2.18, 1.57, 11.77], [-2.18, 3.08, 13.97], [-4.36, 4.62, 13.97], [-4.36, 0.0, 16.15], [-2.18, 1.54, 16.15], [-2.18, 3.08, 18.33], [-4.36, 4.62, 18.33], [-4.36, 0.0, 20.51], [-2.18, 1.54, 20.51], [-2.18, 3.08, 22.69], [-4.36, 4.62, 22.69], [-4.38, 0.0, 24.88], [-2.18, 1.53, 24.87], [-2.09, 3.16, 27.01], [-4.37, 4.52, 26.98], [-4.37, 0.1, 28.95], [-2.24, 1.58, 29.12], [-0.01, 0.49, 8.0], [-6.54, 1.73, 7.19], [-6.54, 3.06, 9.52], [-8.72, 4.61, 9.66], [-0.0, 0.02, 11.82], [-6.54, 1.57, 11.77], [-6.54, 3.08, 13.97], [-8.72, 4.62, 13.97], [0.0, 0.0, 16.15], [-6.54, 1.54, 16.15], [-6.54, 3.08, 18.33], [0.0, 4.62, 18.33], [-8.72, 0.0, 20.51], [-6.54, 1.54, 20.51], [-6.54, 3.08, 22.69], [-8.72, 4.62, 22.69], [-8.72, 6.15, 24.89], [-6.55, 1.55, 24.85], [-6.64, 3.08, 27.07], [-8.7, 4.73, 27.1], [-0.21, 6.14, 29.59], [-6.63, 1.33, 29.04], [-0.97, 0.46, 50.41], [-6.6, 0.46, 49.82], [-0.08, 3.41, 49.75], [-4.91, 5.69, 49.06], [-1.64, 2.14, 49.19], [-8.37, 5.41, 49.19], [-7.1, 2.31, 48.92], [-3.45, 1.09, 49.43], [-3.62, 4.18, 49.56], [-8.7, 1.13, 48.17], [-6.55, 4.29, 48.37], [-5.42, 1.78, 47.65], [-1.29, 5.02, 47.76], [-2.23, 2.38, 47.1], [-4.37, 5.51, 47.01], [-0.48, 1.24, 46.19], [-6.12, 4.36, 46.25], [-3.92, 1.27, 46.18], [-2.64, 4.34, 46.28], [-7.63, 2.79, 46.26], [-7.68, 5.82, 46.12], [-4.37, 3.23, 45.47], [-2.21, 0.13, 45.45], [-1.12, 3.79, 44.8], [-5.47, 0.71, 44.8], [-6.57, 4.36, 44.15], [-0.04, 1.28, 44.15], [-4.82, 3.24, 43.38], [-1.77, 0.14, 43.38], [-8.31, 3.23, 43.38], [-7.0, 0.16, 43.39], [-3.3, 4.78, 43.37], [-3.29, 1.69, 43.37], [-0.02, 5.19, 42.62], [-6.56, 2.1, 42.62], [-5.48, 5.78, 41.95], [-1.11, 2.69, 41.96], [-2.21, 0.18, 41.3], [-4.4, 3.27, 41.3], [-0.46, 5.22, 40.54], [-6.13, 2.12, 40.54], [-3.95, 5.22, 40.54], [-2.65, 2.14, 40.55], [-7.66, 0.6, 40.52], [-7.65, 3.68, 40.52], [-4.38, 1.01, 39.77], [-2.2, 4.09, 39.77], [-1.12, 1.6, 39.1], [-5.47, 4.68, 39.11], [-6.57, 2.17, 38.45], [-0.04, 5.26, 38.45], [-4.82, 1.05, 37.69], [-1.77, 4.11, 37.69], [-8.31, 1.04, 37.69], [-7.0, 4.13, 37.7], [-3.3, 2.59, 37.68], [-3.29, 5.67, 37.67], [-0.02, 3.0, 36.92], [-6.56, 6.08, 36.92], [-5.48, 3.58, 36.26], [-1.11, 0.5, 36.26], [-2.17, 4.11, 35.59], [-4.38, 1.09, 35.61], [-0.51, 2.91, 34.86], [-6.11, 6.15, 34.88], [-3.91, 3.01, 34.93], [-2.65, 6.09, 34.92], [-7.74, 4.62, 34.59], [-7.64, 1.49, 34.85], [-4.37, 4.98, 34.17], [-2.27, 1.82, 33.97], [-1.37, 5.47, 33.31], [-5.32, 2.57, 33.28], [-6.46, 0.08, 32.8], [-0.08, 2.96, 32.76], [-5.02, 4.61, 32.23], [-1.77, 2.02, 31.87], [-8.25, 4.98, 32.35], [-7.03, 1.9, 31.8], [-4.17, 5.55, 30.53], [-3.17, 3.66, 32.02], [-0.07, 0.6, 31.32], [-6.69, 3.93, 31.34], [-0.54, 4.55, 30.25]], "relaxed_positions_A": [[-4.37, 0.49, 8.0], [-2.18, 1.73, 7.19], [-2.18, 3.06, 9.52], [-4.36, 4.61, 9.66], [-4.36, 0.02, 11.82], [-2.18, 1.57, 11.77], [-2.18, 3.08, 13.97], [-4.36, 4.62, 13.97], [-4.36, 0.0, 16.15], [-2.18, 1.54, 16.15], [-2.18, 3.08, 18.33], [-4.36, 4.62, 18.33], [-4.36, 0.0, 20.51], [-2.18, 1.54, 20.51], [-2.18, 3.08, 22.69], [-4.36, 4.62, 22.69], [-4.39, 0.01, 24.86], [-2.18, 1.52, 24.87], [-2.11, 3.17, 26.96], [-4.38, 4.54, 26.97], [-4.37, 0.09, 28.96], [-2.22, 1.57, 29.1], [-0.01, 0.49, 8.0], [-6.54, 1.73, 7.19], [-6.54, 3.06, 9.52], [-8.72, 4.61, 9.66], [-0.0, 0.02, 11.82], [-6.54, 1.57, 11.77], [-6.54, 3.08, 13.97], [-8.72, 4.62, 13.97], [0.0, 0.0, 16.15], [-6.54, 1.54, 16.15], [-6.54, 3.08, 18.33], [0.0, 4.62, 18.33], [-8.72, 0.0, 20.51], [-6.54, 1.54, 20.51], [-6.54, 3.08, 22.69], [-8.72, 4.62, 22.69], [-8.71, 6.15, 24.88], [-6.56, 1.55, 24.86], [-6.63, 3.1, 27.05], [-8.72, 4.73, 27.11], [-0.2, 6.09, 29.57], [-6.64, 1.32, 29.02], [-0.97, 0.45, 50.42], [-6.6, 0.45, 49.83], [-0.07, 3.4, 49.77], [-4.91, 5.67, 49.07], [-1.63, 2.13, 49.2], [-8.36, 5.4, 49.2], [-7.1, 2.3, 48.94], [-3.44, 1.08, 49.44], [-3.62, 4.17, 49.57], [-8.69, 1.12, 48.18], [-6.54, 4.28, 48.38], [-5.41, 1.77, 47.67], [-1.28, 5.0, 47.77], [-2.23, 2.37, 47.12], [-4.36, 5.5, 47.02], [-0.47, 1.23, 46.2], [-6.12, 4.35, 46.27], [-3.92, 1.26, 46.2], [-2.63, 4.33, 46.29], [-7.62, 2.78, 46.28], [-7.68, 5.81, 46.14], [-4.36, 3.22, 45.49], [-2.21, 0.12, 45.47], [-1.12, 3.78, 44.81], [-5.46, 0.7, 44.82], [-6.56, 4.35, 44.16], [-0.03, 1.27, 44.16], [-4.81, 3.23, 43.4], [-1.77, 0.13, 43.4], [-8.3, 3.22, 43.4], [-7.0, 0.15, 43.41], [-3.3, 4.77, 43.39], [-3.29, 1.68, 43.38], [-0.01, 5.18, 42.63], [-6.56, 2.09, 42.63], [-5.48, 5.77, 41.97], [-1.1, 2.68, 41.97], [-2.2, 0.17, 41.31], [-4.39, 3.26, 41.31], [-0.46, 5.21, 40.55], [-6.13, 2.11, 40.55], [-3.94, 5.21, 40.55], [-2.64, 2.13, 40.56], [-7.66, 0.59, 40.54], [-7.65, 3.67, 40.54], [-4.37, 1.0, 39.78], [-2.2, 4.08, 39.79], [-1.12, 1.59, 39.12], [-5.46, 4.67, 39.12], [-6.56, 2.16, 38.47], [-0.03, 5.24, 38.46], [-4.81, 1.03, 37.7], [-1.77, 4.1, 37.7], [-8.3, 1.03, 37.7], [-7.0, 4.12, 37.71], [-3.3, 2.57, 37.69], [-3.29, 5.66, 37.69], [-0.01, 2.98, 36.94], [-6.56, 6.07, 36.94], [-5.48, 3.57, 36.27], [-1.1, 0.49, 36.27], [-2.18, 4.1, 35.63], [-4.38, 1.09, 35.64], [-0.5, 2.92, 34.84], [-6.11, 6.16, 34.88], [-3.9, 3.01, 34.9], [-2.65, 6.08, 34.91], [-7.74, 4.62, 34.65], [-7.62, 1.51, 34.94], [-4.37, 4.99, 34.18], [-2.27, 1.81, 33.98], [-1.34, 5.43, 33.37], [-5.33, 2.58, 33.31], [-6.45, 0.08, 32.82], [-0.06, 2.95, 32.77], [-5.02, 4.61, 32.23], [-1.75, 2.02, 31.85], [-8.24, 4.97, 32.34], [-7.03, 1.89, 31.77], [-4.15, 5.53, 30.54], [-3.15, 3.67, 32.1], [-0.07, 0.57, 31.32], [-6.69, 3.94, 31.33], [-0.55, 4.52, 30.28]], "largest_force_eV_per_A": 0.026}, "notes_on_the_results": {"warnings": ["The slab of InOF carries a field, by which its levels are put 0.14 eV lower at the interface than in its middle. The values are less sure for that.", "InOF's bare levels, and so the dipole, are those of its partly filled plane, and may be far from a real surface's. So may the line-up, where the crystals hardly bond.", "In r²SCAN's narrower gaps the two crystals' bands overlap, so charge that passes between them may make the offsets too small.", "The joined cell has rearranged, moving an atom of F in InOF by 2.0 Å, and another search could end elsewhere."]}, "run_times": ["structure search with the learned potential PET-MAD and D3 (128 atoms): 516 s on 16 vCPUs (AMD EPYC).", "r²SCAN+rVV10 potentials and edges of a bulk crystal in our DFT code, 2 runs (2 to 12 atoms): 8 to 18 s each on 16 vCPUs (AMD EPYC).", "HSE06 band edges of a bulk crystal in our DFT code, 2 runs (2 to 12 atoms): 10 to 15 s each on 16 vCPUs (AMD EPYC).", "r²SCAN+rVV10 relaxation of a slab in our DFT code, 3 runs (44 to 128 atoms): 24 to 243 s each on 16 vCPUs (AMD EPYC).", "r²SCAN+rVV10 single point of a slab in our DFT code, 3 runs (44 to 128 atoms): 24 to 168 s each on 16 vCPUs (AMD EPYC)."]}